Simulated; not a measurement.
{"material": "amorphous Si₅₀Ta₂₈Al₂₂ oxide", "family": "silicate, aluminate and oxynitride glasses", "design": {"Al": 22, "Mg": 0, "Sr": 0, "La": 0, "Y": 0, "Sc": 0, "Ta": 28, "Ti": 0, "nitrogen": 0}, "nominal_atomic_percent": {"Si": 16.5, "Ta": 9.24, "Al": 7.26, "O": 67.0}, "method": "One small cell of this glass, which a learned potential quenched from the melt. r²SCAN in the DFT code relaxed the atoms without spin, in a cell whose volume the potential had set, and HSE06 was run on the result. A gap lies between a cell's highest filled and lowest empty levels at Γ, so tail and defect states count. The formation energy is from the elements' crystals and O₂ and N₂ molecules, with no correction. The quench is many orders of magnitude faster than any real melt's, and the glass has no hydrogen or pores, so a deposited film may be denser or lighter. This composition may crystallise or unmix when it is really melted.", "check_against_measurements": "None of these values has been checked against measurements.", "atoms_in_the_cell": {"Al": 6, "O": 55, "Si": 13, "Ta": 8}, "shows_crystalline_order": false, "formation_energy_ev_per_atom": -2.943, "r2scan_gap_ev": 3.854, "hse06_gap_ev": 4.999, "relaxation": {"converged": true, "steps": 9, "energy_change_ev": -0.231, "largest_force_left_ev_per_angstrom": 0.025}, "structure_from_the_learned_potential": {"cubic_cell_side_angstrom": 10.83, "positions_angstrom": {"Al": [[2.341, 4.677, 1.701], [3.598, 1.523, 7.38], [7.926, 5.621, 6.245], [7.266, 3.313, 9.48], [4.719, 4.247, 5.77], [6.539, 9.844, 2.937]], "O": [[8.818, 6.002, 2.299], [4.489, 0.524, 0.016], [1.38, 6.129, 1.587], [8.727, 8.962, 10.563], [4.669, 2.469, 6.254], [1.827, 7.903, 3.589], [10.301, 7.968, 1.475], [6.612, 2.068, 10.46], [6.741, 10.717, 6.674], [2.849, 8.842, 8.631], [0.413, 4.105, 7.972], [1.999, 6.412, 9.129], [7.331, 0.586, 2.97], [6.001, 6.394, 3.401], [2.542, 8.157, 0.282], [7.566, 2.575, 7.896], [5.072, 1.322, 8.426], [0.816, 3.236, 5.426], [9.481, 10.123, 6.204], [2.025, 3.699, 3.081], [4.942, 10.169, 2.361], [3.864, 4.824, 7.296], [7.339, 8.565, 2.079], [0.746, 10.165, 7.852], [2.288, 10.434, 4.24], [5.136, 1.976, 2.139], [6.586, 9.159, 4.612], [10.482, 1.639, 7.135], [5.317, 3.807, 4.006], [4.133, 5.744, 4.791], [6.09, 4.592, 9.182], [8.512, 5.785, 7.87], [4.128, 8.533, 4.632], [8.652, 4.985, 4.827], [2.809, 0.923, 1.987], [8.734, 4.085, 9.925], [3.225, 10.756, 6.935], [7.082, 2.174, 5.079], [1.833, 4.07, 0.049], [7.801, 3.643, 2.633], [0.639, 1.479, 3.396], [9.175, 10.827, 8.729], [10.285, 3.856, 3.203], [7.836, 8.709, 8.05], [1.97, 8.605, 6.135], [4.431, 6.915, 9.538], [6.67, 10.398, 9.65], [7.618, 7.312, 5.721], [10.276, 6.101, 9.889], [7.795, 6.499, 10.459], [0.975, 9.949, 2.03], [5.325, 7.353, 6.921], [2.166, 2.379, 7.62], [6.261, 4.989, 6.393], [4.011, 5.163, 1.987]], "Si": [[2.208, 9.619, 7.391], [2.546, 8.887, 4.651], [10.217, 0.089, 7.482], [5.736, 0.865, 9.893], [8.745, 5.629, 9.454], [1.639, 0.291, 2.903], [8.111, 9.727, 9.32], [2.978, 7.631, 9.653], [0.744, 3.074, 3.79], [4.825, 5.24, 3.34], [8.911, 4.711, 3.271], [4.342, 0.632, 1.638], [0.773, 2.817, 6.983]], "Ta": [[5.155, 5.809, 8.137], [0.915, 4.99, 9.557], [6.653, 2.32, 3.211], [5.56, 7.399, 5.024], [6.442, 1.721, 6.765], [8.492, 7.536, 1.096], [1.3, 7.995, 1.759], [7.829, 9.201, 6.234]]}}, "structure_relaxed_by_dft": {"cubic_cell_side_angstrom": 10.83, "positions_angstrom": {"Al": [[2.333, 4.696, 1.696], [3.58, 1.54, 7.398], [7.94, 5.602, 6.27], [7.24, 3.274, 9.49], [4.736, 4.269, 5.774], [6.551, 9.858, 2.954]], "O": [[8.784, 6.006, 2.345], [4.469, 0.496, 0.022], [1.412, 6.169, 1.574], [8.675, 8.949, 10.576], [4.651, 2.5, 6.287], [1.839, 7.931, 3.521], [10.276, 8.003, 1.49], [6.59, 2.031, 10.46], [6.741, 10.687, 6.668], [2.89, 8.842, 8.56], [0.369, 4.08, 7.969], [1.978, 6.448, 9.091], [7.339, 0.605, 3.034], [5.992, 6.369, 3.425], [2.524, 8.212, 0.221], [7.541, 2.529, 7.89], [5.056, 1.311, 8.419], [0.843, 3.224, 5.432], [9.484, 10.053, 6.236], [2.043, 3.719, 3.094], [4.961, 10.218, 2.376], [3.884, 4.849, 7.347], [7.342, 8.575, 2.077], [0.767, 10.168, 7.843], [2.326, 10.452, 4.198], [5.215, 2.003, 2.084], [6.584, 9.127, 4.612], [10.464, 1.612, 7.102], [5.332, 3.799, 4.016], [4.121, 5.725, 4.81], [6.092, 4.567, 9.153], [8.481, 5.771, 7.921], [4.116, 8.486, 4.582], [8.635, 4.927, 4.855], [2.845, 1.032, 2.016], [8.698, 4.028, 9.953], [3.218, 10.787, 6.891], [7.049, 2.199, 5.118], [1.811, 4.098, 0.038], [7.844, 3.612, 2.611], [0.656, 1.494, 3.407], [9.172, 10.812, 8.734], [10.316, 3.889, 3.202], [7.837, 8.693, 8.062], [1.962, 8.637, 6.078], [4.421, 6.917, 9.523], [6.655, 10.392, 9.618], [7.655, 7.306, 5.732], [10.265, 6.002, 9.964], [7.797, 6.477, 10.496], [1.07, 9.99, 1.977], [5.306, 7.382, 6.894], [2.138, 2.368, 7.658], [6.255, 5.034, 6.407], [4.015, 5.151, 1.99]], "Si": [[2.218, 9.631, 7.337], [2.544, 8.902, 4.593], [10.216, 0.071, 7.498], [5.704, 0.841, 9.887], [8.722, 5.567, 9.505], [1.67, 0.338, 2.88], [8.1, 9.728, 9.338], [2.982, 7.655, 9.616], [0.76, 3.085, 3.792], [4.805, 5.23, 3.351], [8.923, 4.698, 3.292], [4.361, 0.678, 1.64], [0.755, 2.8, 6.99]], "Ta": [[5.185, 5.817, 8.145], [0.937, 4.996, 9.522], [6.668, 2.335, 3.227], [5.553, 7.399, 5.021], [6.409, 1.69, 6.776], [8.499, 7.526, 1.126], [1.286, 8.031, 1.703], [7.829, 9.168, 6.266]]}}, "run_times": ["a learned potential's quench at 7 K/ps in LAMMPS, 4 melts to a run, 4 runs (400 atoms): 2,677 to 4,066 s each on 4 vCPUs (AMD EPYC, Intel Xeon).", "a learned potential's quench of 6 small cells in LAMMPS (82 atoms): 230 s on 4 vCPUs (AMD EPYC).", "r²SCAN relaxation, 6 runs (79 to 82 atoms): 29 to 65 s each on 16 vCPUs (AMD EPYC, Intel Xeon).", "r²SCAN single point, 6 runs (79 to 82 atoms): 7 to 15 s each on 16 vCPUs (AMD EPYC).", "HSE06 single point, 6 runs (79 to 82 atoms): 14 to 36 s each on 16 vCPUs (AMD EPYC, Intel Xeon)."]}